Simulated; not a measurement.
{"series": "added HX (2.5 per nm², or 1 for each (1×1) cell of the unreconstructed face), on a rearranged form of α-cristobalite SiO₂(101) with NH₂", "what_changes": "the halogen X", "about": "These values are gathered from the members' own records, and the series may have further members that aren't given here. A pair of members is compared in the methods that have both. The methods disagree on it if two put it in opposite orders, each by more than any stated margin, and it's otherwise too close to tell if one is within that margin. Signs are counted likewise. A percentage is null where the mean size is within the margin. Agreement between methods doesn't show that they're right.", "quantities": [{"quantity": "the mean energy of HX(g) → HX(surface, split or whole), in eV", "methods_and_checks": ["r²SCAN+rVV10, on the lowest structures that a search on learned potentials and DFT's relaxations found. A mean or a change counts from the starting surface. RPBE, rev-vdW-DF2 and HSE06 are single points on the r²SCAN+rVV10 structures and lattice, and of those only rev-vdW-DF2 has dispersion. The cell keeps the untreated lattice, so a modified layer can be strained. Energies have no zero-point, thermal or spin–orbit terms, and none is a barrier. These values haven't been checked against measurements. The starting surface is a rearranged form, which a search with nothing added found below the surface as it was first made."], "members": [{"member": "F", "note": "The added atoms lie on the surface, and break none of its back bonds. Still whole: 0 of the 4 HF. Formed, and still on the surface: 4 NH₃.", "r²SCAN+rVV10": -1.28, "RPBE": -1.04, "rev-vdW-DF2": -1.18, "HSE06": -1.13}, {"member": "Cl", "note": "The added atoms lie on the surface, and break none of its back bonds. Still whole: 0 of the 4 HCl. Formed, and still on the surface: 2 NH₄⁺.", "r²SCAN+rVV10": -1.02, "RPBE": -0.72, "rev-vdW-DF2": -0.96, "HSE06": -0.87}], "agreement": {"margin": 0.03, "all methods": {"on_each_member's_sign": {"agree": 2, "disagree": 0}, "on_each_pair's_order": {"agree": 1, "disagree": 0}}, "RPBE against r²SCAN+rVV10": {"on_each_member's_sign": {"agree": 2, "disagree": 0}, "on_each_pair's_order": {"agree": 1, "disagree": 0}, "mean_difference": 0.27, "mean_absolute_difference_as_percent_of_the_mean_size": 23.5, "mean_absolute_difference_in_changes_between_members_as_percent_of_their_mean_size": 23.1}, "rev-vdW-DF2 against r²SCAN+rVV10": {"on_each_member's_sign": {"agree": 2, "disagree": 0}, "on_each_pair's_order": {"agree": 1, "disagree": 0}, "mean_difference": 0.08, "mean_absolute_difference_as_percent_of_the_mean_size": 7.0, "mean_absolute_difference_in_changes_between_members_as_percent_of_their_mean_size": 15.4}, "HSE06 against r²SCAN+rVV10": {"on_each_member's_sign": {"agree": 2, "disagree": 0}, "on_each_pair's_order": {"agree": 1, "disagree": 0}, "mean_difference": 0.15, "mean_absolute_difference_as_percent_of_the_mean_size": 13.0, "mean_absolute_difference_in_changes_between_members_as_percent_of_their_mean_size": 0.0}}}, {"quantity": "the rise of the vacuum level over the slab's inside, in eV", "methods_and_checks": ["r²SCAN+rVV10, on the lowest structures that a search on learned potentials and DFT's relaxations found. A mean or a change counts from the starting surface. RPBE, rev-vdW-DF2 and HSE06 are single points on the r²SCAN+rVV10 structures and lattice, and of those only rev-vdW-DF2 has dispersion. The cell keeps the untreated lattice, so a modified layer can be strained. Energies have no zero-point, thermal or spin–orbit terms, and none is a barrier. These values haven't been checked against measurements. The starting surface is a rearranged form, which a search with nothing added found below the surface as it was first made."], "members": [{"member": "F", "r²SCAN+rVV10": 0.87, "RPBE": 0.85, "rev-vdW-DF2": 0.85, "HSE06": 0.91}, {"member": "Cl", "r²SCAN+rVV10": 0.83, "RPBE": 0.83, "rev-vdW-DF2": 0.81, "HSE06": 0.84}], "agreement": {"margin": 0.03, "all methods": {"on_each_member's_sign": {"agree": 2, "disagree": 0}, "on_each_pair's_order": {"agree": 0, "disagree": 0, "too_close_to_tell": 1}}, "RPBE against r²SCAN+rVV10": {"on_each_member's_sign": {"agree": 2, "disagree": 0}, "on_each_pair's_order": {"agree": 0, "disagree": 0, "too_close_to_tell": 1}, "mean_difference": -0.01, "mean_absolute_difference_as_percent_of_the_mean_size": 1.2, "mean_absolute_difference_in_changes_between_members_as_percent_of_their_mean_size": 50.0}, "rev-vdW-DF2 against r²SCAN+rVV10": {"on_each_member's_sign": {"agree": 2, "disagree": 0}, "on_each_pair's_order": {"agree": 1, "disagree": 0}, "mean_difference": -0.02, "mean_absolute_difference_as_percent_of_the_mean_size": 2.4, "mean_absolute_difference_in_changes_between_members_as_percent_of_their_mean_size": 0.0}, "HSE06 against r²SCAN+rVV10": {"on_each_member's_sign": {"agree": 2, "disagree": 0}, "on_each_pair's_order": {"agree": 1, "disagree": 0}, "mean_difference": 0.025, "mean_absolute_difference_as_percent_of_the_mean_size": 2.9, "mean_absolute_difference_in_changes_between_members_as_percent_of_their_mean_size": 75.0}}}, {"quantity": "the energy to take off H₂O(g), in eV", "methods_and_checks": ["r²SCAN+rVV10. Each value is one local removal from the lowest structure that a search found, with ligands from within 5 Å. What stays behind was only relaxed, so a value is an upper bound, and can jump by several eV between members with the atom that was within reach and how well its hole heals. All the methods share those structures, so their agreement doesn't make such a jump a trend in etching. None has been checked against a measurement. RPBE, rev-vdW-DF2 and HSE06 are single points on the r²SCAN+rVV10 structures and lattice, and of those only rev-vdW-DF2 has dispersion. The cell keeps the untreated lattice, so a modified layer can be strained. Energies have no zero-point, thermal or spin–orbit terms, and none is a barrier."], "members": [{"member": "F", "note": "Bonds cut: 2 Si–O and 2 N–H. It had none of its 2 ligands, and took 2 from other atoms.", "r²SCAN+rVV10": 5.57, "RPBE": 4.68, "rev-vdW-DF2": 5.11, "HSE06": 5.14}, {"member": "Cl", "note": "Bonds cut: 2 Si–O and 2 N–H. It had none of its 2 ligands, and took 2 from other atoms.", "r²SCAN+rVV10": 2.35, "RPBE": 2.14, "rev-vdW-DF2": 2.25, "HSE06": 2.3}], "agreement": {"margin": 0.03, "all methods": {"on_each_member's_sign": {"agree": 2, "disagree": 0}, "on_each_pair's_order": {"agree": 1, "disagree": 0}}, "RPBE against r²SCAN+rVV10": {"on_each_member's_sign": {"agree": 2, "disagree": 0}, "on_each_pair's_order": {"agree": 1, "disagree": 0}, "mean_difference": -0.55, "mean_absolute_difference_as_percent_of_the_mean_size": 13.9, "mean_absolute_difference_in_changes_between_members_as_percent_of_their_mean_size": 21.1}, "rev-vdW-DF2 against r²SCAN+rVV10": {"on_each_member's_sign": {"agree": 2, "disagree": 0}, "on_each_pair's_order": {"agree": 1, "disagree": 0}, "mean_difference": -0.28, "mean_absolute_difference_as_percent_of_the_mean_size": 7.1, "mean_absolute_difference_in_changes_between_members_as_percent_of_their_mean_size": 11.2}, "HSE06 against r²SCAN+rVV10": {"on_each_member's_sign": {"agree": 2, "disagree": 0}, "on_each_pair's_order": {"agree": 1, "disagree": 0}, "mean_difference": -0.24, "mean_absolute_difference_as_percent_of_the_mean_size": 6.1, "mean_absolute_difference_in_changes_between_members_as_percent_of_their_mean_size": 11.8}}}]}